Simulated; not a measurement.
{"material": "Pm-3m ScPt(110) on R-3m SrZrN₂(10-14)", "family": "metals on semiconductors and insulators", "design": {"substrate": "SrZrN2", "film": "ScPt", "fit": 1}, "method": "One abrupt interface between two stoichiometric slabs in vacuum, at 0 K, with the film strained to the substrate. Indices are on the axes of each space group's standard setting. Each crystal was relaxed beforehand in r²SCAN+rVV10 in VASP. The learned potential PET-MAD ranked its faces and endings, and with D3 chose the arrangement, and but for magnetic metals and some other magnets set the film's thinning and inner displacements and each slab's far face, which DFT holds as they are. r²SCAN+rVV10 in our DFT code (PAW, 480 eV, dipole correction) relaxed up to 6 Å on each side of the interface, and the same atoms of each slab alone, for up to three pairs of endings. The values are those of the pair with the highest work of separation less the cost of its two cuts, which is the potential's less what the bare slabs gain in DFT. Band edges are those of the unstrained bulk crystals in HSE06, plus any spin–orbit shift from r²SCAN in VASP, lined up by the atoms' potentials in each slab's middle, and followed to the interface along any field there.", "check_against_measurements": {"summary": "The barriers were compared with published measurements on 249 pairs, whatever face was measured and with a pair's two barriers related by its measured gap, and were 0.45 eV off for electrons and 0.53 for holes (root mean square), with the largest misses on wide gaps. Their differences between two substrates under one metal beat predicting none, though for electrons only narrowly without the gaps of over 5 eV, but those between two metals on one substrate didn't: they were 0.44 eV off against 0.38, though 70% of those measured at 0.2 eV or more had the right sign. The works were compared with those of 62 pairs, mostly from liquid drops on ceramics or glass and then raised by 28% (the median by which the solid metals' calculated surface energies exceed their liquids' measured surface tensions), and were 0.76 J/m² too high on average, most of all on nitrides, SiC and diamond, and their differences were worse than predicting none (1.04 against 0.54 J/m²). The dipole is unchecked. Where two metals' barriers were calculated to differ by 0.65 eV or more, the measured difference was typically a third of that, so a ranking of metals is the calculation's, and may not hold in real contacts. The 25 electron barriers that were calculated at 0.6 eV or less, with 1.5 eV or more for holes, were 0.5 eV too low on average. About a fifth of the library was added after this comparison: most of its magnets, ordered alloys and semimetals, every crystal of over 24 atoms, and those with Pr, Nd or a noble gas. Eleven electron barriers with those metals, seven of them Cr's, were then 0.77 eV off, or 0.43 without Cr on BN, which was 2.2 eV too low. Three more were stopped unfinished.", "properties": {"electron barrier": {"bar": "missed, with an error in a change of substrate of 0.63 eV, against a bar of 0.40 and 1.31 for predicting no change", "least_change_taken_as_resolved": "0.65 eV"}, "hole barrier": {"bar": "missed, with an error in a change of substrate of 0.80 eV, against a bar of 0.40 and 1.71 for predicting no change", "least_change_taken_as_resolved": "0.8 eV"}}, "failed": {"a barrier's change between two metals on one substrate": "an error of 0.44 eV, against a bar of 0.40 and 0.38 for predicting no change", "work of separation": "an error in a change of 1.04 J/m², against a bar of 0.45 and 0.54 for predicting no change"}}, "known_limit": "Against measurements of liquid metals on crystals with a gap, this method's works of separation did worse than predicting no change. They are those of ideal, clean faces, and can be many times the measured ones, above all on diamond, SiC and nitrides. Our DFT code often warns that a k-mesh, which is shifted off Γ, lacks the crystal's symmetry. For 107 bulk crystals with that warning, the HSE06 gaps were within 0.1 eV of VASP's. Its effect on the slabs is untested.", "warnings": ["Nothing tests how far the two crystals would react in time, or whether this interface could be grown. Other faces, endings or oxygen contents can give very different values."], "caution": "Some of these results are doubtful; see the notes after them.", "substrate": {"formula": "SrZrN2", "space_group": "R-3m", "lattice_lengths_A": [3.37, 3.37, 17.731], "face": "(10-14)", "cells_in_the_ending": 1, "outer_planes_before_relaxing": "SrZrN, N at 0.3 Å, SrZrN at 2.5 Å, N at 2.8 Å", "on_the_relaxed_bare_face": "each element's outermost atom lies at a depth of 0.0 Å for Sr, 0.2 Å for N and 0.4 Å for Zr", "hse06_gap_eV": 1.15, "r2scan_rvv10_gap_without_spin_orbit_coupling_eV": 0.6, "spin_orbit_coupling_included": true, "bare_ionisation_energy_eV": 3.49, "bare_electron_affinity_eV": 2.35}, "film": {"formula": "ScPt", "space_group": "Pm-3m", "lattice_lengths_A": [3.282, 3.282, 3.282], "face": "(110)", "cells_in_the_ending": 1, "outer_planes_before_relaxing": "ScPt, ScPt at 2.3 Å", "on_the_relaxed_bare_face": "each element's outermost atom lies at a depth of 0.0 Å for Sc and 0.2 Å for Pt", "note": "The lattice lengths are the unstrained crystal's, and the bare levels the strained film's.", "bare_work_function_eV": 3.73}, "fit": "3 cells of ScPt(110) on 2 of SrZrN₂(10-14), with [001] along [1-210], in 47.7 Å² and 110 atoms; the film is strained by +2.7% and +1.6% in the plane and −1.9% along its normal", "values": {"electron_barrier_eV": -0.27, "hole_barrier_eV": 1.42, "work_of_separation_J_per_m2": 1.71, "shortest_distance_across_A": 2.11, "interface_dipole_eV": 1.66}, "standard_errors": {"electron_barrier_eV": 0.27, "hole_barrier_eV": 0.27, "interface_dipole_eV": 0.27}, "definitions": {"electron_barrier_eV": "The substrate's conduction edge less the Fermi level.", "hole_barrier_eV": "The Fermi level less the substrate's valence edge.", "work_of_separation_J_per_m2": "The energy to part the interface into two relaxed slabs, with the film still strained.", "shortest_distance_across_A": "The shortest distance between an atom of the substrate and one of the film.", "interface_dipole_eV": "How far joining raises the film's levels against the substrate's, from where a common vacuum level puts them.", "standard_errors": "Rough allowances for tied endings, a field in a slab, charge in r²SCAN's bands or a semimetal's gap on the k-mesh. They aren't statistical, and leave out the method's own error."}, "search": ["the learned potential PET-MAD, with D3's dispersion, relaxed 32 placings, and has a work of separation of 1.73 J/m² for this one", "SrZrN₂ ends, before relaxing and in one cell of its face, in SrZrN, N at 0.3 Å, SrZrN at 2.5 Å, N at 2.8 Å", "ScPt ends, before relaxing and in one cell of its face, in ScPt, ScPt at 2.3 Å"], "other_endings": [], "bonding": "shortest distance across 2.11 Å (Sc–N, the film's atom first); contacts within 1.17 times their covalent radii and 0.7 Å of both atoms' shortest: Sc–N 6.3 per nm² at 2.11–2.20 Å, Pt–Sr 4.2 per nm² at 2.91–3.22 Å, Pt–Zr 4.2 per nm² at 3.02–3.23 Å", "structure": {"cell_A": [[3.37, 0.0, 0.0], [0.0, 14.152, 0.0], [0.0, 0.0, 48.0]], "symbols": "N Sr Zr N N Sr Zr N N Sr Zr N N Sr Zr N N Sr Zr N N Sr Zr N N Sr Zr N N Sr Zr N N Sr Zr N N Sr Zr N N Sr Zr N N Sr Zr N N Sr Zr N N Sr Zr N N Sr Zr N N Sr Zr N N Sr Zr N N Sr Zr N N Sr Zr N N Sr Zr N Sc Pt Sc Pt Sc Pt Sc Pt Sc Pt Sc Pt Sc Pt Sc Pt Sc Pt Sc Pt Sc Pt Sc Pt Sc Pt Sc Pt Sc Pt", "substrate_atoms": 80, "positions_from_the_learned_potential_A": [[3.36, 1.75, 7.32], [1.68, 6.74, 7.1], [1.69, 3.19, 7.53], [3.36, 4.77, 7.54], [1.68, 3.31, 9.61], [0.0, 1.27, 9.77], [3.37, 4.92, 9.73], [1.68, 6.38, 9.9], [3.37, 4.93, 12.03], [1.68, 2.92, 12.19], [1.68, 6.46, 12.19], [3.37, 0.91, 12.35], [1.68, 6.54, 14.47], [3.37, 4.52, 14.63], [3.37, 0.99, 14.63], [1.68, 2.51, 14.79], [3.37, 1.07, 16.9], [1.68, 6.13, 17.06], [1.68, 2.59, 17.06], [3.37, 4.11, 17.23], [1.68, 2.67, 19.34], [3.37, 0.66, 19.5], [3.37, 4.2, 19.5], [1.68, 5.72, 19.66], [3.37, 4.28, 21.78], [1.68, 2.26, 21.94], [1.68, 5.8, 21.94], [3.37, 0.25, 22.1], [1.68, 5.88, 24.22], [3.37, 3.87, 24.38], [3.37, 0.33, 24.38], [1.68, 1.85, 24.54], [3.37, 0.4, 26.62], [1.69, 5.5, 26.82], [1.69, 1.89, 26.71], [0.0, 3.51, 26.9], [1.69, 2.02, 28.85], [0.01, 0.22, 29.29], [0.0, 3.42, 29.01], [1.69, 4.87, 29.47], [3.36, 8.83, 7.32], [1.68, 13.81, 7.1], [1.69, 10.27, 7.53], [3.36, 11.84, 7.54], [1.68, 10.39, 9.61], [0.0, 8.35, 9.77], [3.37, 12.0, 9.73], [1.68, 13.45, 9.9], [3.37, 12.01, 12.03], [1.68, 10.0, 12.19], [1.68, 13.53, 12.19], [3.37, 7.98, 12.35], [1.68, 13.61, 14.47], [3.37, 11.6, 14.63], [3.37, 8.06, 14.63], [1.68, 9.59, 14.79], [3.37, 8.14, 16.9], [1.68, 13.2, 17.06], [1.68, 9.67, 17.06], [3.37, 11.19, 17.23], [1.68, 9.75, 19.34], [3.37, 7.73, 19.5], [3.37, 11.27, 19.5], [1.68, 12.8, 19.66], [3.37, 11.35, 21.78], [1.68, 9.34, 21.94], [1.68, 12.88, 21.94], [3.37, 7.32, 22.1], [1.68, 12.96, 24.22], [3.37, 10.94, 24.38], [3.37, 7.4, 24.38], [1.68, 8.93, 24.54], [3.37, 7.51, 26.74], [1.68, 12.58, 26.85], [1.69, 8.99, 26.82], [3.36, 10.53, 27.09], [1.7, 9.15, 29.42], [0.01, 7.0, 29.39], [3.34, 10.7, 29.28], [1.7, 12.28, 29.46], [1.69, 8.91, 40.9], [0.01, 6.55, 40.67], [1.69, 6.55, 38.63], [3.37, 8.91, 38.66], [1.69, 8.91, 36.38], [0.0, 6.56, 36.38], [1.69, 6.53, 34.24], [0.0, 8.85, 34.23], [1.69, 8.89, 31.63], [0.0, 6.64, 32.27], [1.69, 4.19, 40.9], [0.01, 1.83, 40.67], [1.69, 1.83, 38.63], [3.37, 4.19, 38.66], [1.69, 4.2, 36.38], [0.0, 1.84, 36.38], [1.69, 1.78, 33.91], [0.0, 4.18, 34.13], [1.69, 4.49, 31.6], [0.0, 2.09, 31.9], [1.69, 13.63, 40.9], [0.01, 11.26, 40.67], [1.69, 11.27, 38.63], [3.37, 13.62, 38.66], [1.69, 13.63, 36.38], [0.0, 11.27, 36.38], [1.69, 11.24, 34.3], [0.01, 13.55, 33.97], [1.69, 12.76, 31.53], [0.0, 10.9, 32.26]], "relaxed_positions_A": [[3.36, 1.75, 7.32], [1.68, 6.74, 7.1], [1.69, 3.19, 7.53], [3.36, 4.77, 7.54], [1.68, 3.31, 9.61], [0.0, 1.27, 9.77], [3.37, 4.92, 9.73], [1.68, 6.38, 9.9], [3.37, 4.93, 12.03], [1.68, 2.92, 12.19], [1.68, 6.46, 12.19], [3.37, 0.91, 12.35], [1.68, 6.54, 14.47], [3.37, 4.52, 14.63], [3.37, 0.99, 14.63], [1.68, 2.51, 14.79], [3.37, 1.07, 16.9], [1.68, 6.13, 17.06], [1.68, 2.59, 17.06], [3.37, 4.11, 17.23], [1.68, 2.67, 19.34], [3.37, 0.66, 19.5], [3.37, 4.2, 19.5], [1.68, 5.72, 19.66], [3.37, 4.28, 21.78], [1.68, 2.26, 21.94], [1.68, 5.8, 21.94], [3.37, 0.25, 22.1], [1.68, 5.88, 24.22], [3.37, 3.87, 24.38], [3.37, 0.33, 24.38], [1.68, 1.85, 24.54], [3.37, 0.41, 26.64], [1.69, 5.52, 26.8], [1.69, 1.89, 26.72], [0.0, 3.52, 26.91], [1.69, 2.03, 28.85], [0.01, 0.23, 29.31], [0.0, 3.44, 29.0], [1.69, 4.86, 29.5], [3.36, 8.83, 7.32], [1.68, 13.81, 7.1], [1.69, 10.27, 7.53], [3.36, 11.84, 7.54], [1.68, 10.39, 9.61], [0.0, 8.35, 9.77], [3.37, 12.0, 9.73], [1.68, 13.45, 9.9], [3.37, 12.01, 12.03], [1.68, 10.0, 12.19], [1.68, 13.53, 12.19], [3.37, 7.98, 12.35], [1.68, 13.61, 14.47], [3.37, 11.6, 14.63], [3.37, 8.06, 14.63], [1.68, 9.59, 14.79], [3.37, 8.14, 16.9], [1.68, 13.2, 17.06], [1.68, 9.67, 17.06], [3.37, 11.19, 17.23], [1.68, 9.75, 19.34], [3.37, 7.73, 19.5], [3.37, 11.27, 19.5], [1.68, 12.8, 19.66], [3.37, 11.35, 21.78], [1.68, 9.34, 21.94], [1.68, 12.88, 21.94], [3.37, 7.32, 22.1], [1.68, 12.96, 24.22], [3.37, 10.94, 24.38], [3.37, 7.4, 24.38], [1.68, 8.93, 24.54], [3.37, 7.53, 26.74], [1.68, 12.58, 26.86], [1.69, 8.99, 26.8], [3.36, 10.53, 27.13], [1.7, 9.15, 29.47], [0.0, 7.01, 29.39], [3.34, 10.68, 29.3], [1.71, 12.28, 29.51], [1.69, 8.86, 40.93], [0.01, 6.5, 40.7], [1.69, 6.5, 38.66], [3.37, 8.86, 38.69], [1.69, 8.87, 36.41], [0.0, 6.51, 36.41], [1.69, 6.49, 34.26], [0.0, 8.83, 34.28], [1.69, 8.9, 31.65], [0.0, 6.64, 32.28], [1.69, 4.14, 40.93], [0.01, 1.78, 40.7], [1.69, 1.78, 38.66], [3.37, 4.14, 38.69], [1.69, 4.15, 36.41], [0.0, 1.79, 36.41], [1.69, 1.77, 33.95], [0.0, 4.15, 34.2], [1.69, 4.49, 31.61], [0.0, 2.1, 31.93], [1.69, 13.58, 40.93], [0.01, 11.21, 40.7], [1.69, 11.22, 38.66], [3.37, 13.57, 38.69], [1.69, 13.58, 36.41], [0.0, 11.22, 36.41], [1.69, 11.2, 34.33], [0.0, 13.54, 34.12], [1.69, 12.74, 31.57], [0.0, 10.91, 32.3]], "largest_force_eV_per_A": 0.011}, "notes_on_the_results": {"warnings": ["The Fermi level has reached r²SCAN's own conduction band, whose carriers hold it back, so the barriers are less sure. The edges are read just behind the relaxed atoms.", "A negative barrier's size isn't reliable, since the edges were corrected after the charge had settled, and the k-mesh misses the band's extremum. It means that there is little or no barrier, and that the other is about the gap."]}, "run_times": ["structure search with the learned potential PET-MAD and D3 (110 atoms): 129 s on 16 vCPUs (AMD EPYC).", "r²SCAN+rVV10 potentials and edges of a bulk crystal in our DFT code (4 atoms): 5 s on 16 vCPUs (AMD EPYC).", "HSE06 band edges of a bulk crystal in our DFT code (4 atoms): 13 s on 16 vCPUs (AMD EPYC).", "r²SCAN+rVV10 relaxation of a slab in our DFT code, 3 runs (30 to 110 atoms): 159 to 419 s each on 16 vCPUs (Intel Xeon).", "r²SCAN+rVV10 single point of a slab in our DFT code, 3 runs (30 to 110 atoms): 55 to 321 s each on 16 vCPUs (Intel Xeon)."]}